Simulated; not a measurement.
{"series": "Co clusters on bare tetragonal W₂N(001), of the β-Mo₂N type", "what_changes": "the number of atoms", "about": "These values are gathered from the members' own records, and the series may have further members that aren't given here. A pair of members is compared in the methods that have both. The methods disagree on it if two put it in opposite orders, each by more than any stated margin, and it's otherwise too close to tell if one is within that margin. Signs are counted likewise. A percentage is null where the mean size is within the margin. Agreement between methods doesn't show that they're right.", "quantities": [{"quantity": "energy per atom over the bulk metal, in eV", "methods_and_checks": ["Slab DFT in our DFT code, on the lowest flat and heaped clusters that a search with learned potentials and DFT found. Each semilocal method relaxed those, and any hybrid's or VASP's values are single points. A positive binding is a gain. One that breaks or much stretches a bond of the slab counts as reacted, and is used only where no other was found, or where most clusters react. A cluster is heaped if an atom sits on top of others, or stands over 1.2 Å above one and clearly further from the slab, so an upright one counts. Any other is called flat, and can be tilted, puckered or even three-dimensional. Either may be a saddle. This method missed our own marks against measurements. In r²SCAN+rVV10, dimers' binding on metals had a median error of 47% (0.09 eV; always guessing the measured median gives 34%), too strong in 6 of 14, with the right sign in 10 of 11 changes over 0.1 eV. Lone atoms' binding, nearly all on metals, had a median error of 26% (0.53 eV; always guessing the measured median gives 15%), too strong in 21 of 26, with the right sign in 48 of 62 changes over 0.1 eV. Whether the flat cluster of six is the lower gave the observed wetting in 50 of 59 pairs, and wrongly said 'wets' in 9 and 'does not wet' in 0, while guessing that metals alone are wetted gets 50. No nitride, silica or passivated face was among these. The search can miss a form's lowest cluster, and the slab, its mesh or a sheet's cell can be too small. A search of twice the effort from another seed, on 25 random pairs whose surface mostly stays intact, ended over 0.1 eV lower for 8 of 129 structures and as much higher for 1 (by at most 1.2 eV, or 11% of that one's binding against free atoms). It found 6 forms that the first hadn't, and missed 3. With a denser mesh (and a metal one layer thicker) or a wider sheet, the binding per atom of 12 clusters of four against free atoms moved by at most 0.09 eV (2%). Heaped less flat moved by at most 0.11 eV (10% of its mean size), but for one case whose new search missed the lowest heap, by 2.0 eV."], "members": [{"member": "2 atoms", "note": "The surface reacts, and a lower structure may well have been missed.", "PBEsol": -0.06, "r²SCAN+rVV10": -0.07, "RPBE": 0.02}, {"member": "3 atoms", "note": "The surface reacts, and a lower structure may well have been missed.", "PBEsol": -0.22, "r²SCAN+rVV10": -0.24, "RPBE": -0.18}], "agreement": {"margin": 0.04, "r²SCAN+rVV10 against PBEsol": {"on_each_member's_sign": {"agree": 2, "disagree": 0}, "on_each_pair's_order": {"agree": 1, "disagree": 0}, "mean_difference": -0.015, "mean_absolute_difference_as_percent_of_the_mean_size": 10.7, "mean_absolute_difference_in_changes_between_members_as_percent_of_their_mean_size": 6.2}, "RPBE against PBEsol": {"on_each_member's_sign": {"agree": 1, "disagree": 0, "too_close_to_tell": 1}, "on_each_pair's_order": {"agree": 1, "disagree": 0}, "mean_difference": 0.06, "mean_absolute_difference_as_percent_of_the_mean_size": 42.9, "mean_absolute_difference_in_changes_between_members_as_percent_of_their_mean_size": 25.0}}}]}